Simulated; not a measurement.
{"formula": "Ca3AgGa3Sn2", "space_group": "P-62m", "property": "Bader charges", "method": {"name": "r²SCAN, with Bader's analysis of the density", "program": "our DFT code", "known_error": "In our tests on over 100 crystals, our DFT code's and VASP's mean charges of an element differed by 0.01 e in the median, and by about 0.3 e at most, in perchlorates, where our DFT code's match a calculation with all the electrons."}, "notes": ["A Bader charge is not an oxidation state: in a salt it's usually smaller, and in an alloy it also counts how the atoms share the space.", "Our own script averages the atoms' charges, and gives any maximum of the density on a bond between two like atoms of a non-metal or metalloid to those atoms.", "Electrons between the atoms, as in an electride, count as an atom's unless the density has a maximum there.", "The values leave out spin–orbit coupling."], "structure": {"cell": {"a": 7.315, "c": 4.552}, "sites": [["Ca", "3f", 0.4135, 0, 0], ["Ag", "1a", 0, 0, 0], ["Ga", "3g", 0.77, 0, 0.5], ["Sn", "2d", "1/3", "2/3", 0.5]], "relaxed_in": "r²SCAN", "starting_structure": "a guess, made by putting other elements into a known structure and scaling its cell"}, "values": {"mean_charges_e": {"Ca": 1.35, "Ag": -0.77, "Ga": -0.27, "Sn": -1.24}, "mean_basin_volumes_Å3": {"Ca": 14.6, "Ag": 25.4, "Ga": 23.3, "Sn": 36.0}}, "ground_state": {"method": "r²SCAN", "program": "our DFT code", "energy_above_hull_meV_per_atom": 81, "magnetic_order": "none"}, "run_times": {"this_property": ["Our DFT code, r²SCAN single point with Bader charges (9 atoms, 539 k-points): 29 s on 4 vCPUs (Intel Xeon)."]}}